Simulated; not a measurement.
{"property": "ideal tensile strength", "host": "Cu", "host_structure": "fcc", "load": "tension along [1 1 0]", "guest": "Ru on 1 of 16 Cu sites", "cell": "Cu15Ru", "series": ["The ideal strength of fcc Cu in tension along [1 1 0], with a guest on 1 of 16 Cu sites", "The ideal strength of fcc Cu in tension along [1 1 0], by its share of Ru on Cu sites"], "definition": "The crystal is stretched along [1 1 0], which is z, with its atoms and the other five stresses relaxed. The x axis is along [0 0 1]. The guests form an ordered, neutral superlattice, whether or not so much would dissolve. Its planes of guests can set the peak, so a random solution's strength may be quite different. The ideal strength is the first peak of the true stress against the engineering strain, along a path that keeps the cell's periodicity and the symmetry that the load leaves. It is an upper bound for a crystal with no defects, and real ones usually fail far below it.", "method": "r²SCAN, PBEsol and RPBE each relaxed the crystal and followed its own path, in VASP 6.6.1 (a patched build), in a cell of 16 atoms with 729 k-points and Methfessel–Paxton smearing of 0.5 eV. All values are from plane waves to 600 eV and the PAW datasets Cu_GW and Ru_sv_GW. Stresses were corrected for the basis's Pulay stress. An optimiser of ours relaxed whatever the load's symmetry leaves free, until what was left should change the stress by about 1% or 0.02 GPa, though a point, even the peak, can be some 6% high where the crystal is about to give way. The highest point was then nudged, within that symmetry, and relaxed again more tightly. A fall of under 2% or 0.12 GPa isn't counted as a peak. The peak is the highest calculated point, so its strain can be off by half a step, and its stress can be about 2% low. The runs had no spin. With no load, the cell was also relaxed from a shake, which found nothing over 0.015 eV lower. The pure host's path, on its own usual k-mesh, was tested near its highest stress, and further back if it was unstable there. The test took the phonons by finite displacements (Phonopy), at the 32 wavevectors of a supercell of 32 atoms with 288 k-points, and long waves in every direction from the elastic constants under that stress. It misses instabilities at other wavevectors, and any that has healed by that strain. Wavevectors are in the conventional cell's reciprocal vectors. There is no spin–orbit coupling, zero-point motion or temperature.", "known_errors": "Values of this sort haven't been checked against measurements. In a sample of cases, a finer k-mesh with less smearing moved most peaks by under 1%, but several metals' by up to 7%. Where a curve pauses, the mesh can also decide whether that pause counts as the first peak, and so change the value severalfold. Single points in a second code, our DFT code, on the same structures gave most peak stresses within 2%, and all over 1 GPa within 6%. A metal's first slope is less certain than its peak. In tests of a metal with a guest, the finer mesh moved changes from the pure host of under 20% by up to 2 percentage points, so a smaller change means little.", "doubts": ["Some of these results are doubtful; see the notes after them."], "peak_stress_GPa": {"r2SCAN": 5.2, "PBEsol": 5.57, "RPBE": 4.45}, "strain_at_the_peak_percent": {"r2SCAN": 6.8, "PBEsol": 7.1, "RPBE": 7.5}, "how_the_path_ends": {"r2SCAN, PBEsol and RPBE": "The stress passes through a smooth peak."}, "earlier_instability": "Whether a distortion that the path forbids sets in earlier wasn't tested. In r²SCAN, in the pure host, no tested phonon or long wave is clearly unstable at a strain of 6.2%, where the stress is 98% of its highest.", "pure_host_peak_stress_on_the_same_k_points_GPa": {"r2SCAN": 5.43, "PBEsol": 5.67, "RPBE": 4.43}, "agreement_on_the_change": "A method is within 2 percentage points of zero, so the sign is unsure. The methods span 4.6 percentage points, or 212% of their mean size.", "unstrained_crystal": {"space_group": "Im-3m (229)", "conventional_cell_to_which_the_indices_refer_as_a_mean_over_the_supercell": {"r2SCAN": {"a_ang": 3.593}, "PBEsol": {"a_ang": 3.582}, "RPBE": {"a_ang": 3.687}}, "volume_that_the_guest_adds_good_to_about_1_r2SCAN_ang3": 3.0, "structure_r2SCAN": {"cell_ang": [[3.593, 0.0, 5.081], [3.593, -5.081, 0.0], [3.593, 5.081, 0.0]], "atoms_ang": ["Cu 1.810 1.280 1.280", "Cu 3.593 2.540 2.540", "Cu 5.375 3.801 3.801", "Cu 1.810 -1.280 1.280", "Cu 3.593 0.000 2.521", "Cu 5.403 1.280 3.801", "Cu 3.593 2.521 0.000", "Cu 3.593 -2.540 2.540", "Cu 5.403 -1.280 3.801", "Cu 3.593 0.000 0.000", "Cu 5.375 1.280 1.280", "Cu 5.375 -3.801 3.801", "Cu 3.593 -2.521 0.000", "Cu 5.375 -1.280 1.280", "Cu 7.185 0.000 2.560", "Ru 0.000 0.000 0.000"]}}, "path_r2SCAN": {"columns": ["strain_percent", "stress_GPa", "energy_meV_per_atom", "volume_change_percent", "strain_along_x_percent", "strain_along_y_percent", "the_Cu–Cu_bond_that_stretches_most_ang"], "rows": ["0.0 | 0.0 | 0.0 | 0.0 | 0.0 | 0.0 | 2.521", "1.0 | 1.41 | 0.5 | 0.3 | -0.9 | 0.2 | 2.551", "2.5 | 3.14 | 3.0 | 0.7 | -2.2 | 0.5 | 2.598", "5.0 | 4.84 | 10.3 | 1.2 | -4.7 | 1.1 | 2.677", "6.2 | 5.16 | 14.6 | 1.3 | -6.2 | 1.6 | 2.716", "6.8 | 5.2 | 16.7 | 1.4 | -6.8 | 1.9 | 2.735", "7.5 | 5.15 | 19.1 | 1.4 | -7.7 | 2.2 | 2.756", "10.0 | 3.89 | 27.0 | 1.2 | -11.6 | 4.0 | 2.834"]}, "path_PBEsol_strain_percent_and_stress_GPa": "0.0 0.02; 1.0 1.48; 2.5 3.26; 5.0 5.12; 6.2 5.49; 7.1 5.57; 7.5 5.55; 8.1 5.43; 8.8 5.22; 10.0 4.39", "path_RPBE_strain_percent_and_stress_GPa": "0.0 -0.01; 1.0 1.17; 2.5 2.61; 5.0 4.06; 6.2 4.4; 7.5 4.45; 8.8 4.28; 10.0 3.75", "at_the_highest_stress_r2SCAN": {"space_group": "Fmmm (69)", "stresses_xx_yy_zz_yz_xz_xy_GPa_tension_positive": [-0.01, -0.01, 5.2, 0.0, 0.0, 0.0], "bonds_in_the_cell_with_their_lengths_unstrained_and_here_ang": ["2 Cu–Cu: 2.52 to 2.73", "4 Cu–Cu: 2.56 to 2.75", "4 Cu–Cu: 2.54 to 2.71", "4 Cu–Cu: 2.52 to 2.68", "2 Cu–Ru: 2.56 to 2.69", "2 Cu–Cu: 2.52 to 2.58", "4 Cu–Cu: 2.54 to 2.59", "7 more sets", "16 Cu–Cu: 2.54 to 2.51", "8 Cu–Cu: 2.56 to 2.52", "8 Cu–Cu: 2.52 to 2.48"], "structure": {"cell_ang": [[3.347, 0.0, 5.428], [3.347, -5.175, 0.0], [3.347, 5.175, 0.0]], "atoms_ang": ["Cu 1.698 1.306 1.374", "Cu 3.347 2.587 2.714", "Cu 4.996 3.869 4.054", "Cu 1.698 -1.306 1.374", "Cu 3.347 0.000 2.735", "Cu 5.045 1.306 4.054", "Cu 3.347 2.584 0.000", "Cu 3.347 -2.587 2.714", "Cu 5.045 -1.306 4.054", "Cu 3.347 0.000 0.000", "Cu 4.996 1.306 1.374", "Cu 4.996 -3.869 4.054", "Cu 3.347 -2.584 0.000", "Cu 4.996 -1.306 1.374", "Cu 6.694 0.000 2.693", "Ru 0.000 0.000 0.000"]}}, "notes_on_the_results": {"doubts": ["At the highest stress, r²SCAN has a state with moments of up to 0.73 μB that is 1.4 meV an atom lower. On the same structure its stress is about 5.39 GPa, against 5.2 without spin."]}, "run_times": ["r²SCAN relaxation of the crystal, in VASP, 2 runs (1 atoms): 19 to 227 s each on 16 vCPUs (AMD EPYC).", "r²SCAN relaxations of the crystal with its guest, in VASP (16 atoms): 1,092 s on 32 vCPUs (AMD EPYC).", "r²SCAN relaxations along the path, in VASP, 4 runs (16 atoms): 1,211 to 1,995 s each on 32 vCPUs (AMD EPYC, Intel Xeon).", "r²SCAN relaxations along the path, in VASP, 3 runs (1 atoms): 494 to 1,448 s each on 16 vCPUs (AMD EPYC).", "r²SCAN phonons and stiffness of the unstrained crystal, in VASP (32 atoms): 7,975 s on 32 vCPUs (AMD EPYC).", "r²SCAN phonons and stiffness of the strained crystal, in VASP (32 atoms): 3,327 s on 32 vCPUs (AMD EPYC).", "r²SCAN single point at the peak, and a trial of moments, in VASP (16 atoms): 1,148 s on 32 vCPUs (AMD EPYC).", "PBEsol relaxation of the crystal, in VASP (16 atoms): 276 s on 32 vCPUs (AMD EPYC).", "PBEsol relaxations along the path, in VASP, 3 runs (16 atoms): 1,482 to 1,688 s each on 32 vCPUs (AMD EPYC, Intel Xeon).", "PBEsol relaxation of the crystal, in VASP (1 atoms): 31 s on 16 vCPUs (AMD EPYC).", "PBEsol relaxations along the path, in VASP (1 atoms): 369 s on 16 vCPUs (AMD EPYC).", "RPBE relaxation of the crystal, in VASP (16 atoms): 369 s on 32 vCPUs (AMD EPYC).", "RPBE relaxations along the path, in VASP, 3 runs (16 atoms): 1,002 to 1,649 s each on 32 vCPUs (AMD EPYC, Intel Xeon).", "RPBE relaxation of the crystal, in VASP (1 atoms): 19 s on 16 vCPUs (AMD EPYC).", "RPBE relaxations along the path, in VASP (1 atoms): 271 s on 16 vCPUs (AMD EPYC)."]}